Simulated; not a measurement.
{"series": "Thermal ALD from Rh(C2H4)2Cp and O3 and then H2", "what_changes": "the film or its face", "about": "These values are gathered from the members' own records, and the series may have further members that aren't given here. A pair of members is compared in the methods that have both. The methods disagree on it if two put it in opposite orders, each by more than any stated margin, and it's otherwise too close to tell if one is within that margin. Signs are counted likewise. A percentage is null where the mean size is within the margin. Agreement between methods doesn't show that they're right.", "quantities": [{"quantity": "the lowest temperature at which the film grows, limited or not, in K", "methods_and_checks": ["Our own mean-field simulations of thermal ALD on one face of the film, every 25 °C from 50 to 650 °C, with rate constants from plane-wave DFT: rev-vdW-DF2's structures and vibrations, and each functional's single points. Doses are 10 Pa of the precursor for 2 s and 100 Pa of each co-reactant for 10 s. optB88-vdW is close kin to rev-vdW-DF2, and RPBE has no dispersion, which can give a molecule a false barrier to landing. The model has only the film's own surface and buries free carbon only where a quantity says so, so it can miss the decomposition that ends a real window. It assumes that by-products never return, so that an uphill cycle can run, that a dose of Si or B limits itself, and that just one layer of a compound film can react in a cycle, and mixes freely. It also assumes that H and a co-reactant's own species don't crowd the precursor's, though in DFT's layers they do. Many windows rest on that, so a note gives rev-vdW-DF2's value with shared crowding where it differs. Each cycle has its own list of steps, whose choice can change a carbon-bearing precursor's growth hundreds of times, and decide whether there is any. A full layer can jam, since a step's products need their whole size in it, which can give a false lack of growth. Growth can be very sensitive to those sizes: making one residue 7% smaller cut one cycle's a hundredfold, and giving fragments that differ only in H their own sizes, in place of one, moved some onsets by over 200 K, in several functionals alike. Growth counts as the film's where it's near its composition, the precursor doesn't go on depositing with its residues, and no one foreign solid stays favoured, with over one atom a nm² of its foreign elements on the face, through all the doses (in unlimited growth, the precursor's) of the last cycle, or of most of the last ones where they swing. One usually is after some dose, so a real film may be impure. Growth doesn't count as self-limited where a longer dose of the precursor, or of a co-reactant with Al or Zn, was found to raise the deposit steeply, to several layers. All four functionals put every checked deposition from a halide, a carbonyl or RuO4 too far uphill, by about half of its enthalpy's mean size, so a lack of growth, or etching, may be false even where they agree. This model missed our pass mark against published processes (70% of each outcome right, and temperatures within 50 K, better than guessing their median and 75% in order). So did an earlier version, whose cases guided its changes. It ran at its own doses, on flat faces, and is fitted to no case, but wasn't built blind to any. Growth counted, self-limited or not, at any temperature that the paper tried, unless one foreign solid stayed favoured. The figures are rev-vdW-DF2's. Its new cases are too few for a pass. Of 6 processes that grew the metal, it grew it in 3, but all of those are just old cases with one more dose. In 6 that grew an oxide or a nitride, it grew no metal, but nothing else either. For 7 precursors, its temperatures of decomposition were a mean 219 K from the published ones (42% of the absolute temperature; +162 K with its sign), or 120 K (23%; +40 K) if their carbon can become graphite, against 85 K for guessing their median. Many of the published ones are only upper bounds, and one is disputed. On the old cases, which are no test of the changes, it grew the metal in 19 of the 24 that did (RPBE in 4, and rev-vdW-DF2 in 2 if every adsorbate crowds every other), and wrongly in 3 of the 11 that didn't. It was off by 78 K (16%; +58 K) in 18 lowest reported temperatures of growth, against 47 K for guessing, and by 267 K (50%; +255 K) in 8 of decomposition, or 126 K (24%; +37 K) with graphite, against 86 K. Temperatures outside 50 to 650 °C count as those ends, and without graphite 9 of the 15 precursors didn't decompose below 650 °C. Most of the processes that grew the metal burn the ligands of Ru, Rh or Ir, and none confirms the model's growth from a chloride, or of a silicide or an aluminide. The model also missed our pass mark on published processes for Co, Cu, Ni, Pt, W and four nitrides, with no silicide or aluminide among them. They were listed beforehand, but the model was then changed after runs on closely related cycles, and a few weren't calculated. In rev-vdW-DF2 it grew the metal in 13 of 15 that did (7 if every adsorbate crowds every other, and 4 in RPBE), though two of those were only a Cu precursor's own decomposition. The count stayed at 13 until more of nitrogen's steps were added, which made it 14, but that came after these results had been seen, so the gain is no test. It grew the metal in just 2 of 12 more that had been set aside as poorer tests. It grew a conducting nitride in 2 of 10 that did, and only from 450 °C. Of 28 that gave an oxide, another nitride or nothing, it wrongly grew the conductor in 11 (4 with that crowding), and nothing in 14. With O₂ or O₃ as the only co-reactant, all 12 processes of Co, Cu, Ni and W really gave oxides, but it gave the metal in 7. It was off by a mean 122 K (23% of the absolute temperature; +89 K with its sign) in 11 lowest reported temperatures of growth, most of all on the nitrides, against 79 K for guessing their median. In 11 temperatures of decomposition, many only bounds and none on Cu or Ni, it was off by 264 K (51%; +264 K), or 135 K (26%; +84 K) with graphite, against 66 K. Those figures count as 650 °C the 2 that didn't grow below that, and the 7 that didn't decompose (1 with graphite)."], "members": [{"member": "Rh(100)", "note": "Perhaps lower in r²SCAN+rVV10. With shared crowding, 323 K. At 275 °C rev-vdW-DF2 favours solid C after Rh(C2H4)2Cp, by 0.68 eV an atom; and RhO2 after O3, by 0.46 eV an atom. The model keeps such atoms on top, for another dose to remove, so a real film may be less pure, or that solid. As the precursor lands, a ligand already lets go of much of its hold on the metal, so its binding includes that, and its first barriers aren't those of the whole molecule. Whether a search finds such a form is partly chance, and can make similar precursors' binding differ by over 2 eV. The precursor's carbon has no sink in the model's main runs, so any that stays shuts the face, and limits the growth by assumption. A lack of deposition by the precursor alone, or a window's upper end, is therefore no sign that it's stable. In the other limit, if its carbon can also become graphite with no barrier, which may be too easy, the precursor alone first goes on depositing at 225 °C in rev-vdW-DF2. Only bare C atoms and chains become graphite, so any other fragments can jam the face, and delay that by over 100 K. RhO2 leaves as fast as its vapour pressure in the model allows at 350 to 450 °C in RPBE. That rate is an upper bound, and the pressure can be several powers of ten off, so any etching, onset or end of growth there is unsure. Up to 400 °C the film is etched as RhO2 in only some functionals (400 °C in RPBE), so that may be their error. At 400 °C that gas's vapour pressure is about 1e-16 Pa in rev-vdW-DF2, 1e-21 Pa in r²SCAN+rVV10, 1e-17 Pa in optB88-vdW and 1e-4 Pa in RPBE. Near or below the simulated amounts of O*, DFT's layers rebuild the face or react, so their saturation is unsure, and a real face may go on reacting.", "rev-vdW-DF2": 398.0, "r²SCAN+rVV10": 323.0, "optB88-vdW": 398.0, "RPBE": 398.0}, {"member": "Rh(111)", "note": "None up to 923 K in RPBE. With shared crowding, 573 K. At 250 °C rev-vdW-DF2 favours solid C after Rh(C2H4)2Cp, by 0.81 eV an atom; and RhO2 after O3, by 1.24 eV an atom. The model keeps such atoms on top, for another dose to remove, so a real film may be less pure, or that solid. The precursor's carbon has no sink in the model's main runs, so any that stays shuts the face, and limits the growth by assumption. A lack of deposition by the precursor alone, or a window's upper end, is therefore no sign that it's stable. In the other limit, if its carbon can also become graphite with no barrier, which may be too easy, the precursor alone first goes on depositing at 350 °C in rev-vdW-DF2. Only bare C atoms and chains become graphite, so any other fragments can jam the face, and delay that by over 100 K.", "rev-vdW-DF2": 373.0, "r²SCAN+rVV10": 373.0, "optB88-vdW": 373.0}, {"member": "Rh(211)", "note": "Perhaps lower in RPBE. With shared crowding, 498 K. At 275 °C rev-vdW-DF2 favours solid C after Rh(C2H4)2Cp, by 1.01 eV an atom; and RhO2 after O3, by 1.03 eV an atom. The model keeps such atoms on top, for another dose to remove, so a real film may be less pure, or that solid. In the model all sites are alike, and each fragment and top has the best place that was found, so on this face every site can act as the step's edge, and the terraces have no paths of their own. As the precursor lands, a ligand already lets go of much of its hold on the metal, so its binding includes that, and its first barriers aren't those of the whole molecule. Whether a search finds such a form is partly chance, and can make similar precursors' binding differ by over 2 eV. The precursor's carbon has no sink in the model's main runs, so any that stays shuts the face, and limits the growth by assumption. A lack of deposition by the precursor alone, or a window's upper end, is therefore no sign that it's stable. In the other limit, if its carbon can also become graphite with no barrier, which may be too easy, the precursor alone first goes on depositing at 325 °C in rev-vdW-DF2. Only bare C atoms and chains become graphite, so any other fragments can jam the face, and delay that by over 100 K. RhO2 leaves as fast as its vapour pressure in the model allows at 375 to 650 °C in RPBE. That rate is an upper bound, and the pressure can be several powers of ten off, so any etching, onset or end of growth there is unsure. Up to 400 °C the film is etched as RhO2 in only some functionals (400 °C in RPBE), so that may be their error. At 400 °C that gas's vapour pressure is about 1e-16 Pa in rev-vdW-DF2, 1e-21 Pa in r²SCAN+rVV10, 1e-17 Pa in optB88-vdW and 1e-4 Pa in RPBE. Near or below the simulated amounts of O*, DFT's layers rebuild the face or react, so their saturation is unsure, and a real face may go on reacting.", "rev-vdW-DF2": 398.0, "r²SCAN+rVV10": 398.0, "optB88-vdW": 423.0, "RPBE": 323.0}], "agreement": {"margin": 25.0, "all methods but RPBE": {"on_each_member's_sign": {"agree": 3, "disagree": 0}, "on_each_pair's_order": {"agree": 0, "disagree": 0, "too_close_to_tell": 3}}, "all methods": {"on_each_member's_sign": {"agree": 3, "disagree": 0}, "on_each_pair's_order": {"agree": 0, "disagree": 1, "too_close_to_tell": 2}}, "r²SCAN+rVV10 against rev-vdW-DF2": {"on_each_member's_sign": {"agree": 3, "disagree": 0}, "on_each_pair's_order": {"agree": 0, "disagree": 0, "too_close_to_tell": 3}, "mean_difference": -25.0, "mean_absolute_difference_as_percent_of_the_mean_size": 6.4, "mean_absolute_difference_in_changes_between_members_as_percent_of_their_mean_size": null}, "optB88-vdW against rev-vdW-DF2": {"on_each_member's_sign": {"agree": 3, "disagree": 0}, "on_each_pair's_order": {"agree": 0, "disagree": 0, "too_close_to_tell": 3}, "mean_difference": 8.33, "mean_absolute_difference_as_percent_of_the_mean_size": 2.1, "mean_absolute_difference_in_changes_between_members_as_percent_of_their_mean_size": null}, "RPBE against rev-vdW-DF2": {"on_each_member's_sign": {"agree": 2, "disagree": 0}, "on_each_pair's_order": {"agree": 0, "disagree": 0, "too_close_to_tell": 1}, "mean_difference": -37.5, "mean_absolute_difference_as_percent_of_the_mean_size": 9.4, "mean_absolute_difference_in_changes_between_members_as_percent_of_their_mean_size": null}}}, {"quantity": "the lowest temperature at which one dose of the precursor by itself leaves a C atom a nm² in broken ligands, in K", "methods_and_checks": ["Our own mean-field simulations of thermal ALD on one face of the film, every 25 °C from 50 to 650 °C, with rate constants from plane-wave DFT: rev-vdW-DF2's structures and vibrations, and each functional's single points. Doses are 10 Pa of the precursor for 2 s and 100 Pa of each co-reactant for 10 s. optB88-vdW is close kin to rev-vdW-DF2, and RPBE has no dispersion, which can give a molecule a false barrier to landing. The model has only the film's own surface and buries free carbon only where a quantity says so, so it can miss the decomposition that ends a real window. It assumes that by-products never return, so that an uphill cycle can run, that a dose of Si or B limits itself, and that just one layer of a compound film can react in a cycle, and mixes freely. It also assumes that H and a co-reactant's own species don't crowd the precursor's, though in DFT's layers they do. Many windows rest on that, so a note gives rev-vdW-DF2's value with shared crowding where it differs. Each cycle has its own list of steps, whose choice can change a carbon-bearing precursor's growth hundreds of times, and decide whether there is any. A full layer can jam, since a step's products need their whole size in it, which can give a false lack of growth. Growth can be very sensitive to those sizes: making one residue 7% smaller cut one cycle's a hundredfold, and giving fragments that differ only in H their own sizes, in place of one, moved some onsets by over 200 K, in several functionals alike. Growth counts as the film's where it's near its composition, the precursor doesn't go on depositing with its residues, and no one foreign solid stays favoured, with over one atom a nm² of its foreign elements on the face, through all the doses (in unlimited growth, the precursor's) of the last cycle, or of most of the last ones where they swing. One usually is after some dose, so a real film may be impure. Growth doesn't count as self-limited where a longer dose of the precursor, or of a co-reactant with Al or Zn, was found to raise the deposit steeply, to several layers. All four functionals put every checked deposition from a halide, a carbonyl or RuO4 too far uphill, by about half of its enthalpy's mean size, so a lack of growth, or etching, may be false even where they agree. This model missed our pass mark against published processes (70% of each outcome right, and temperatures within 50 K, better than guessing their median and 75% in order). So did an earlier version, whose cases guided its changes. It ran at its own doses, on flat faces, and is fitted to no case, but wasn't built blind to any. Growth counted, self-limited or not, at any temperature that the paper tried, unless one foreign solid stayed favoured. The figures are rev-vdW-DF2's. Its new cases are too few for a pass. Of 6 processes that grew the metal, it grew it in 3, but all of those are just old cases with one more dose. In 6 that grew an oxide or a nitride, it grew no metal, but nothing else either. For 7 precursors, its temperatures of decomposition were a mean 219 K from the published ones (42% of the absolute temperature; +162 K with its sign), or 120 K (23%; +40 K) if their carbon can become graphite, against 85 K for guessing their median. Many of the published ones are only upper bounds, and one is disputed. On the old cases, which are no test of the changes, it grew the metal in 19 of the 24 that did (RPBE in 4, and rev-vdW-DF2 in 2 if every adsorbate crowds every other), and wrongly in 3 of the 11 that didn't. It was off by 78 K (16%; +58 K) in 18 lowest reported temperatures of growth, against 47 K for guessing, and by 267 K (50%; +255 K) in 8 of decomposition, or 126 K (24%; +37 K) with graphite, against 86 K. Temperatures outside 50 to 650 °C count as those ends, and without graphite 9 of the 15 precursors didn't decompose below 650 °C. Most of the processes that grew the metal burn the ligands of Ru, Rh or Ir, and none confirms the model's growth from a chloride, or of a silicide or an aluminide. The model also missed our pass mark on published processes for Co, Cu, Ni, Pt, W and four nitrides, with no silicide or aluminide among them. They were listed beforehand, but the model was then changed after runs on closely related cycles, and a few weren't calculated. In rev-vdW-DF2 it grew the metal in 13 of 15 that did (7 if every adsorbate crowds every other, and 4 in RPBE), though two of those were only a Cu precursor's own decomposition. The count stayed at 13 until more of nitrogen's steps were added, which made it 14, but that came after these results had been seen, so the gain is no test. It grew the metal in just 2 of 12 more that had been set aside as poorer tests. It grew a conducting nitride in 2 of 10 that did, and only from 450 °C. Of 28 that gave an oxide, another nitride or nothing, it wrongly grew the conductor in 11 (4 with that crowding), and nothing in 14. With O₂ or O₃ as the only co-reactant, all 12 processes of Co, Cu, Ni and W really gave oxides, but it gave the metal in 7. It was off by a mean 122 K (23% of the absolute temperature; +89 K with its sign) in 11 lowest reported temperatures of growth, most of all on the nitrides, against 79 K for guessing their median. In 11 temperatures of decomposition, many only bounds and none on Cu or Ni, it was off by 264 K (51%; +264 K), or 135 K (26%; +84 K) with graphite, against 66 K. Those figures count as 650 °C the 2 that didn't grow below that, and the 7 that didn't decompose (1 with graphite)."], "members": [{"member": "Rh(100)", "note": "Perhaps lower in rev-vdW-DF2, r²SCAN+rVV10 and optB88-vdW. As the precursor lands, a ligand already lets go of much of its hold on the metal, so its binding includes that, and its first barriers aren't those of the whole molecule. Whether a search finds such a form is partly chance, and can make similar precursors' binding differ by over 2 eV. The precursor's carbon has no sink in the model's main runs, so any that stays shuts the face, and limits the growth by assumption. A lack of deposition by the precursor alone, or a window's upper end, is therefore no sign that it's stable. In the other limit, if its carbon can also become graphite with no barrier, which may be too easy, the precursor alone first goes on depositing at 225 °C in rev-vdW-DF2. Only bare C atoms and chains become graphite, so any other fragments can jam the face, and delay that by over 100 K.", "rev-vdW-DF2": 323.0, "r²SCAN+rVV10": 323.0, "optB88-vdW": 323.0, "RPBE": 373.0}, {"member": "Rh(111)", "note": "None up to 923 K in RPBE. Perhaps lower in rev-vdW-DF2, r²SCAN+rVV10 and optB88-vdW. The precursor's carbon has no sink in the model's main runs, so any that stays shuts the face, and limits the growth by assumption. A lack of deposition by the precursor alone, or a window's upper end, is therefore no sign that it's stable. In the other limit, if its carbon can also become graphite with no barrier, which may be too easy, the precursor alone first goes on depositing at 350 °C in rev-vdW-DF2. Only bare C atoms and chains become graphite, so any other fragments can jam the face, and delay that by over 100 K.", "rev-vdW-DF2": 323.0, "r²SCAN+rVV10": 323.0, "optB88-vdW": 323.0}, {"member": "Rh(211)", "note": "Perhaps lower in rev-vdW-DF2, r²SCAN+rVV10, optB88-vdW and RPBE. In the model all sites are alike, and each fragment and top has the best place that was found, so on this face every site can act as the step's edge, and the terraces have no paths of their own. As the precursor lands, a ligand already lets go of much of its hold on the metal, so its binding includes that, and its first barriers aren't those of the whole molecule. Whether a search finds such a form is partly chance, and can make similar precursors' binding differ by over 2 eV. The precursor's carbon has no sink in the model's main runs, so any that stays shuts the face, and limits the growth by assumption. A lack of deposition by the precursor alone, or a window's upper end, is therefore no sign that it's stable. In the other limit, if its carbon can also become graphite with no barrier, which may be too easy, the precursor alone first goes on depositing at 325 °C in rev-vdW-DF2. Only bare C atoms and chains become graphite, so any other fragments can jam the face, and delay that by over 100 K.", "rev-vdW-DF2": 323.0, "r²SCAN+rVV10": 323.0, "optB88-vdW": 323.0, "RPBE": 323.0}], "agreement": {"margin": 25.0, "all methods but RPBE": {"on_each_member's_sign": {"agree": 3, "disagree": 0}, "on_each_pair's_order": {"agree": 0, "disagree": 0, "too_close_to_tell": 3}}, "all methods": {"on_each_member's_sign": {"agree": 3, "disagree": 0}, "on_each_pair's_order": {"agree": 0, "disagree": 0, "too_close_to_tell": 3}}, "r²SCAN+rVV10 against rev-vdW-DF2": {"on_each_member's_sign": {"agree": 3, "disagree": 0}, "on_each_pair's_order": {"agree": 0, "disagree": 0, "too_close_to_tell": 3}, "mean_difference": 0.0, "mean_absolute_difference_as_percent_of_the_mean_size": 0.0, "mean_absolute_difference_in_changes_between_members_as_percent_of_their_mean_size": null}, "optB88-vdW against rev-vdW-DF2": {"on_each_member's_sign": {"agree": 3, "disagree": 0}, "on_each_pair's_order": {"agree": 0, "disagree": 0, "too_close_to_tell": 3}, "mean_difference": 0.0, "mean_absolute_difference_as_percent_of_the_mean_size": 0.0, "mean_absolute_difference_in_changes_between_members_as_percent_of_their_mean_size": null}, "RPBE against rev-vdW-DF2": {"on_each_member's_sign": {"agree": 2, "disagree": 0}, "on_each_pair's_order": {"agree": 0, "disagree": 0, "too_close_to_tell": 1}, "mean_difference": 25.0, "mean_absolute_difference_as_percent_of_the_mean_size": 7.7, "mean_absolute_difference_in_changes_between_members_as_percent_of_their_mean_size": null}}}, {"quantity": "the lowest temperature at which the precursor by itself goes on depositing if its carbon can also become graphite with no barrier, in K", "methods_and_checks": ["Our own mean-field simulations of thermal ALD on one face of the film, every 25 °C from 50 to 650 °C, with rate constants from plane-wave DFT: rev-vdW-DF2's structures and vibrations, and each functional's single points. Doses are 10 Pa of the precursor for 2 s and 100 Pa of each co-reactant for 10 s. optB88-vdW is close kin to rev-vdW-DF2, and RPBE has no dispersion, which can give a molecule a false barrier to landing. The model has only the film's own surface and buries free carbon only where a quantity says so, so it can miss the decomposition that ends a real window. It assumes that by-products never return, so that an uphill cycle can run, that a dose of Si or B limits itself, and that just one layer of a compound film can react in a cycle, and mixes freely. It also assumes that H and a co-reactant's own species don't crowd the precursor's, though in DFT's layers they do. Many windows rest on that, so a note gives rev-vdW-DF2's value with shared crowding where it differs. Each cycle has its own list of steps, whose choice can change a carbon-bearing precursor's growth hundreds of times, and decide whether there is any. A full layer can jam, since a step's products need their whole size in it, which can give a false lack of growth. Growth can be very sensitive to those sizes: making one residue 7% smaller cut one cycle's a hundredfold, and giving fragments that differ only in H their own sizes, in place of one, moved some onsets by over 200 K, in several functionals alike. Growth counts as the film's where it's near its composition, the precursor doesn't go on depositing with its residues, and no one foreign solid stays favoured, with over one atom a nm² of its foreign elements on the face, through all the doses (in unlimited growth, the precursor's) of the last cycle, or of most of the last ones where they swing. One usually is after some dose, so a real film may be impure. Growth doesn't count as self-limited where a longer dose of the precursor, or of a co-reactant with Al or Zn, was found to raise the deposit steeply, to several layers. All four functionals put every checked deposition from a halide, a carbonyl or RuO4 too far uphill, by about half of its enthalpy's mean size, so a lack of growth, or etching, may be false even where they agree. This model missed our pass mark against published processes (70% of each outcome right, and temperatures within 50 K, better than guessing their median and 75% in order). So did an earlier version, whose cases guided its changes. It ran at its own doses, on flat faces, and is fitted to no case, but wasn't built blind to any. Growth counted, self-limited or not, at any temperature that the paper tried, unless one foreign solid stayed favoured. The figures are rev-vdW-DF2's. Its new cases are too few for a pass. Of 6 processes that grew the metal, it grew it in 3, but all of those are just old cases with one more dose. In 6 that grew an oxide or a nitride, it grew no metal, but nothing else either. For 7 precursors, its temperatures of decomposition were a mean 219 K from the published ones (42% of the absolute temperature; +162 K with its sign), or 120 K (23%; +40 K) if their carbon can become graphite, against 85 K for guessing their median. Many of the published ones are only upper bounds, and one is disputed. On the old cases, which are no test of the changes, it grew the metal in 19 of the 24 that did (RPBE in 4, and rev-vdW-DF2 in 2 if every adsorbate crowds every other), and wrongly in 3 of the 11 that didn't. It was off by 78 K (16%; +58 K) in 18 lowest reported temperatures of growth, against 47 K for guessing, and by 267 K (50%; +255 K) in 8 of decomposition, or 126 K (24%; +37 K) with graphite, against 86 K. Temperatures outside 50 to 650 °C count as those ends, and without graphite 9 of the 15 precursors didn't decompose below 650 °C. Most of the processes that grew the metal burn the ligands of Ru, Rh or Ir, and none confirms the model's growth from a chloride, or of a silicide or an aluminide. The model also missed our pass mark on published processes for Co, Cu, Ni, Pt, W and four nitrides, with no silicide or aluminide among them. They were listed beforehand, but the model was then changed after runs on closely related cycles, and a few weren't calculated. In rev-vdW-DF2 it grew the metal in 13 of 15 that did (7 if every adsorbate crowds every other, and 4 in RPBE), though two of those were only a Cu precursor's own decomposition. The count stayed at 13 until more of nitrogen's steps were added, which made it 14, but that came after these results had been seen, so the gain is no test. It grew the metal in just 2 of 12 more that had been set aside as poorer tests. It grew a conducting nitride in 2 of 10 that did, and only from 450 °C. Of 28 that gave an oxide, another nitride or nothing, it wrongly grew the conductor in 11 (4 with that crowding), and nothing in 14. With O₂ or O₃ as the only co-reactant, all 12 processes of Co, Cu, Ni and W really gave oxides, but it gave the metal in 7. It was off by a mean 122 K (23% of the absolute temperature; +89 K with its sign) in 11 lowest reported temperatures of growth, most of all on the nitrides, against 79 K for guessing their median. In 11 temperatures of decomposition, many only bounds and none on Cu or Ni, it was off by 264 K (51%; +264 K), or 135 K (26%; +84 K) with graphite, against 66 K. Those figures count as 650 °C the 2 that didn't grow below that, and the 7 that didn't decompose (1 with graphite)."], "members": [{"member": "Rh(100)", "note": "With shared crowding, 473 K. As the precursor lands, a ligand already lets go of much of its hold on the metal, so its binding includes that, and its first barriers aren't those of the whole molecule. Whether a search finds such a form is partly chance, and can make similar precursors' binding differ by over 2 eV. The precursor's carbon has no sink in the model's main runs, so any that stays shuts the face, and limits the growth by assumption. A lack of deposition by the precursor alone, or a window's upper end, is therefore no sign that it's stable. In the other limit, if its carbon can also become graphite with no barrier, which may be too easy, the precursor alone first goes on depositing at 225 °C in rev-vdW-DF2. Only bare C atoms and chains become graphite, so any other fragments can jam the face, and delay that by over 100 K.", "rev-vdW-DF2": 498.0, "r²SCAN+rVV10": 523.0, "optB88-vdW": 448.0, "RPBE": 473.0}, {"member": "Rh(111)", "note": "No temperature can be given in RPBE. The precursor's carbon has no sink in the model's main runs, so any that stays shuts the face, and limits the growth by assumption. A lack of deposition by the precursor alone, or a window's upper end, is therefore no sign that it's stable. In the other limit, if its carbon can also become graphite with no barrier, which may be too easy, the precursor alone first goes on depositing at 350 °C in rev-vdW-DF2. Only bare C atoms and chains become graphite, so any other fragments can jam the face, and delay that by over 100 K.", "rev-vdW-DF2": 623.0, "r²SCAN+rVV10": 648.0, "optB88-vdW": 648.0}, {"member": "Rh(211)", "note": "With shared crowding, 473 K. In the model all sites are alike, and each fragment and top has the best place that was found, so on this face every site can act as the step's edge, and the terraces have no paths of their own. As the precursor lands, a ligand already lets go of much of its hold on the metal, so its binding includes that, and its first barriers aren't those of the whole molecule. Whether a search finds such a form is partly chance, and can make similar precursors' binding differ by over 2 eV. The precursor's carbon has no sink in the model's main runs, so any that stays shuts the face, and limits the growth by assumption. A lack of deposition by the precursor alone, or a window's upper end, is therefore no sign that it's stable. In the other limit, if its carbon can also become graphite with no barrier, which may be too easy, the precursor alone first goes on depositing at 325 °C in rev-vdW-DF2. Only bare C atoms and chains become graphite, so any other fragments can jam the face, and delay that by over 100 K.", "rev-vdW-DF2": 598.0, "r²SCAN+rVV10": 648.0, "optB88-vdW": 623.0, "RPBE": 448.0}], "agreement": {"margin": 25.0, "all methods but RPBE": {"on_each_member's_sign": {"agree": 3, "disagree": 0}, "on_each_pair's_order": {"agree": 2, "disagree": 0, "too_close_to_tell": 1}}, "all methods": {"on_each_member's_sign": {"agree": 3, "disagree": 0}, "on_each_pair's_order": {"agree": 1, "disagree": 0, "too_close_to_tell": 2}}, "r²SCAN+rVV10 against rev-vdW-DF2": {"on_each_member's_sign": {"agree": 3, "disagree": 0}, "on_each_pair's_order": {"agree": 2, "disagree": 0, "too_close_to_tell": 1}, "mean_difference": 33.3, "mean_absolute_difference_as_percent_of_the_mean_size": 5.8, "mean_absolute_difference_in_changes_between_members_as_percent_of_their_mean_size": 20.0}, "optB88-vdW against rev-vdW-DF2": {"on_each_member's_sign": {"agree": 3, "disagree": 0}, "on_each_pair's_order": {"agree": 2, "disagree": 0, "too_close_to_tell": 1}, "mean_difference": 0.0, "mean_absolute_difference_as_percent_of_the_mean_size": 5.8, "mean_absolute_difference_in_changes_between_members_as_percent_of_their_mean_size": 60.0}, "RPBE against rev-vdW-DF2": {"on_each_member's_sign": {"agree": 2, "disagree": 0}, "on_each_pair's_order": {"agree": 0, "disagree": 0, "too_close_to_tell": 1}, "mean_difference": -87.5, "mean_absolute_difference_as_percent_of_the_mean_size": 16.0, "mean_absolute_difference_in_changes_between_members_as_percent_of_their_mean_size": 125.0}}}, {"quantity": "the width of the film's window of self-limited growth up to 400 °C, in K (25 for each temperature in it)", "methods_and_checks": ["Our own mean-field simulations of thermal ALD on one face of the film, every 25 °C from 50 to 650 °C, with rate constants from plane-wave DFT: rev-vdW-DF2's structures and vibrations, and each functional's single points. Doses are 10 Pa of the precursor for 2 s and 100 Pa of each co-reactant for 10 s. optB88-vdW is close kin to rev-vdW-DF2, and RPBE has no dispersion, which can give a molecule a false barrier to landing. The model has only the film's own surface and buries free carbon only where a quantity says so, so it can miss the decomposition that ends a real window. It assumes that by-products never return, so that an uphill cycle can run, that a dose of Si or B limits itself, and that just one layer of a compound film can react in a cycle, and mixes freely. It also assumes that H and a co-reactant's own species don't crowd the precursor's, though in DFT's layers they do. Many windows rest on that, so a note gives rev-vdW-DF2's value with shared crowding where it differs. Each cycle has its own list of steps, whose choice can change a carbon-bearing precursor's growth hundreds of times, and decide whether there is any. A full layer can jam, since a step's products need their whole size in it, which can give a false lack of growth. Growth can be very sensitive to those sizes: making one residue 7% smaller cut one cycle's a hundredfold, and giving fragments that differ only in H their own sizes, in place of one, moved some onsets by over 200 K, in several functionals alike. Growth counts as the film's where it's near its composition, the precursor doesn't go on depositing with its residues, and no one foreign solid stays favoured, with over one atom a nm² of its foreign elements on the face, through all the doses (in unlimited growth, the precursor's) of the last cycle, or of most of the last ones where they swing. One usually is after some dose, so a real film may be impure. Growth doesn't count as self-limited where a longer dose of the precursor, or of a co-reactant with Al or Zn, was found to raise the deposit steeply, to several layers. All four functionals put every checked deposition from a halide, a carbonyl or RuO4 too far uphill, by about half of its enthalpy's mean size, so a lack of growth, or etching, may be false even where they agree. This model missed our pass mark against published processes (70% of each outcome right, and temperatures within 50 K, better than guessing their median and 75% in order). So did an earlier version, whose cases guided its changes. It ran at its own doses, on flat faces, and is fitted to no case, but wasn't built blind to any. Growth counted, self-limited or not, at any temperature that the paper tried, unless one foreign solid stayed favoured. The figures are rev-vdW-DF2's. Its new cases are too few for a pass. Of 6 processes that grew the metal, it grew it in 3, but all of those are just old cases with one more dose. In 6 that grew an oxide or a nitride, it grew no metal, but nothing else either. For 7 precursors, its temperatures of decomposition were a mean 219 K from the published ones (42% of the absolute temperature; +162 K with its sign), or 120 K (23%; +40 K) if their carbon can become graphite, against 85 K for guessing their median. Many of the published ones are only upper bounds, and one is disputed. On the old cases, which are no test of the changes, it grew the metal in 19 of the 24 that did (RPBE in 4, and rev-vdW-DF2 in 2 if every adsorbate crowds every other), and wrongly in 3 of the 11 that didn't. It was off by 78 K (16%; +58 K) in 18 lowest reported temperatures of growth, against 47 K for guessing, and by 267 K (50%; +255 K) in 8 of decomposition, or 126 K (24%; +37 K) with graphite, against 86 K. Temperatures outside 50 to 650 °C count as those ends, and without graphite 9 of the 15 precursors didn't decompose below 650 °C. Most of the processes that grew the metal burn the ligands of Ru, Rh or Ir, and none confirms the model's growth from a chloride, or of a silicide or an aluminide. The model also missed our pass mark on published processes for Co, Cu, Ni, Pt, W and four nitrides, with no silicide or aluminide among them. They were listed beforehand, but the model was then changed after runs on closely related cycles, and a few weren't calculated. In rev-vdW-DF2 it grew the metal in 13 of 15 that did (7 if every adsorbate crowds every other, and 4 in RPBE), though two of those were only a Cu precursor's own decomposition. The count stayed at 13 until more of nitrogen's steps were added, which made it 14, but that came after these results had been seen, so the gain is no test. It grew the metal in just 2 of 12 more that had been set aside as poorer tests. It grew a conducting nitride in 2 of 10 that did, and only from 450 °C. Of 28 that gave an oxide, another nitride or nothing, it wrongly grew the conductor in 11 (4 with that crowding), and nothing in 14. With O₂ or O₃ as the only co-reactant, all 12 processes of Co, Cu, Ni and W really gave oxides, but it gave the metal in 7. It was off by a mean 122 K (23% of the absolute temperature; +89 K with its sign) in 11 lowest reported temperatures of growth, most of all on the nitrides, against 79 K for guessing their median. In 11 temperatures of decomposition, many only bounds and none on Cu or Ni, it was off by 264 K (51%; +264 K), or 135 K (26%; +84 K) with graphite, against 66 K. Those figures count as 650 °C the 2 that didn't grow below that, and the 7 that didn't decompose (1 with graphite)."], "members": [{"member": "Rh(100)", "note": "With shared crowding, 250 K. The precursor's own deposition leaves 125 K of rev-vdW-DF2's window if its carbon can also become graphite with no barrier. At 275 °C rev-vdW-DF2 favours solid C after Rh(C2H4)2Cp, by 0.68 eV an atom; and RhO2 after O3, by 0.46 eV an atom. The model keeps such atoms on top, for another dose to remove, so a real film may be less pure, or that solid. As the precursor lands, a ligand already lets go of much of its hold on the metal, so its binding includes that, and its first barriers aren't those of the whole molecule. Whether a search finds such a form is partly chance, and can make similar precursors' binding differ by over 2 eV. The precursor's carbon has no sink in the model's main runs, so any that stays shuts the face, and limits the growth by assumption. A lack of deposition by the precursor alone, or a window's upper end, is therefore no sign that it's stable. In the other limit, if its carbon can also become graphite with no barrier, which may be too easy, the precursor alone first goes on depositing at 225 °C in rev-vdW-DF2. Only bare C atoms and chains become graphite, so any other fragments can jam the face, and delay that by over 100 K. RhO2 leaves as fast as its vapour pressure in the model allows at 350 to 450 °C in RPBE. That rate is an upper bound, and the pressure can be several powers of ten off, so any etching, onset or end of growth there is unsure. Up to 400 °C the film is etched as RhO2 in only some functionals (400 °C in RPBE), so that may be their error. At 400 °C that gas's vapour pressure is about 1e-16 Pa in rev-vdW-DF2, 1e-21 Pa in r²SCAN+rVV10, 1e-17 Pa in optB88-vdW and 1e-4 Pa in RPBE. Near or below the simulated amounts of O*, DFT's layers rebuild the face or react, so their saturation is unsure, and a real face may go on reacting.", "rev-vdW-DF2": 300.0, "r²SCAN+rVV10": 375.0, "optB88-vdW": 300.0, "RPBE": 275.0}, {"member": "Rh(111)", "note": "With shared crowding, 125 K. The precursor's own deposition leaves 275 K of rev-vdW-DF2's window if its carbon can also become graphite with no barrier. At 250 °C rev-vdW-DF2 favours solid C after Rh(C2H4)2Cp, by 0.81 eV an atom; and RhO2 after O3, by 1.24 eV an atom. The model keeps such atoms on top, for another dose to remove, so a real film may be less pure, or that solid. The precursor's carbon has no sink in the model's main runs, so any that stays shuts the face, and limits the growth by assumption. A lack of deposition by the precursor alone, or a window's upper end, is therefore no sign that it's stable. In the other limit, if its carbon can also become graphite with no barrier, which may be too easy, the precursor alone first goes on depositing at 350 °C in rev-vdW-DF2. Only bare C atoms and chains become graphite, so any other fragments can jam the face, and delay that by over 100 K.", "rev-vdW-DF2": 325.0, "r²SCAN+rVV10": 325.0, "optB88-vdW": 325.0, "RPBE": 0.0}, {"member": "Rh(211)", "note": "With shared crowding, 200 K. The precursor's own deposition leaves 200 K of rev-vdW-DF2's window if its carbon can also become graphite with no barrier. At 275 °C rev-vdW-DF2 favours solid C after Rh(C2H4)2Cp, by 1.01 eV an atom; and RhO2 after O3, by 1.03 eV an atom. The model keeps such atoms on top, for another dose to remove, so a real film may be less pure, or that solid. In the model all sites are alike, and each fragment and top has the best place that was found, so on this face every site can act as the step's edge, and the terraces have no paths of their own. As the precursor lands, a ligand already lets go of much of its hold on the metal, so its binding includes that, and its first barriers aren't those of the whole molecule. Whether a search finds such a form is partly chance, and can make similar precursors' binding differ by over 2 eV. The precursor's carbon has no sink in the model's main runs, so any that stays shuts the face, and limits the growth by assumption. A lack of deposition by the precursor alone, or a window's upper end, is therefore no sign that it's stable. In the other limit, if its carbon can also become graphite with no barrier, which may be too easy, the precursor alone first goes on depositing at 325 °C in rev-vdW-DF2. Only bare C atoms and chains become graphite, so any other fragments can jam the face, and delay that by over 100 K. RhO2 leaves as fast as its vapour pressure in the model allows at 375 to 650 °C in RPBE. That rate is an upper bound, and the pressure can be several powers of ten off, so any etching, onset or end of growth there is unsure. Up to 400 °C the film is etched as RhO2 in only some functionals (400 °C in RPBE), so that may be their error. At 400 °C that gas's vapour pressure is about 1e-16 Pa in rev-vdW-DF2, 1e-21 Pa in r²SCAN+rVV10, 1e-17 Pa in optB88-vdW and 1e-4 Pa in RPBE. Near or below the simulated amounts of O*, DFT's layers rebuild the face or react, so their saturation is unsure, and a real face may go on reacting.", "rev-vdW-DF2": 300.0, "r²SCAN+rVV10": 300.0, "optB88-vdW": 275.0, "RPBE": 275.0}], "agreement": {"margin": 25.0, "all methods but RPBE": {"on_each_member's_sign": {"agree": 3, "disagree": 0}, "on_each_pair's_order": {"agree": 0, "disagree": 0, "too_close_to_tell": 3}}, "all methods": {"on_each_member's_sign": {"agree": 2, "disagree": 0, "too_close_to_tell": 1}, "on_each_pair's_order": {"agree": 0, "disagree": 1, "too_close_to_tell": 2}}, "r²SCAN+rVV10 against rev-vdW-DF2": {"on_each_member's_sign": {"agree": 3, "disagree": 0}, "on_each_pair's_order": {"agree": 0, "disagree": 0, "too_close_to_tell": 3}, "mean_difference": 25.0, "mean_absolute_difference_as_percent_of_the_mean_size": 8.1, "mean_absolute_difference_in_changes_between_members_as_percent_of_their_mean_size": null}, "optB88-vdW against rev-vdW-DF2": {"on_each_member's_sign": {"agree": 3, "disagree": 0}, "on_each_pair's_order": {"agree": 0, "disagree": 0, "too_close_to_tell": 3}, "mean_difference": -8.33, "mean_absolute_difference_as_percent_of_the_mean_size": 2.7, "mean_absolute_difference_in_changes_between_members_as_percent_of_their_mean_size": null}, "RPBE against rev-vdW-DF2": {"on_each_member's_sign": {"agree": 2, "disagree": 0, "too_close_to_tell": 1}, "on_each_pair's_order": {"agree": 0, "disagree": 0, "too_close_to_tell": 3}, "mean_difference": -125.0, "mean_absolute_difference_as_percent_of_the_mean_size": 40.5, "mean_absolute_difference_in_changes_between_members_as_percent_of_their_mean_size": null}}}]}